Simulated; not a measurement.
{"material": "P6₃/mmc Ti₃Al(0001) on I4₁/amd BaCu₂O₂(100)", "family": "metals on semiconductors and insulators", "design": {"substrate": "BaCu2O2", "film": "Ti3Al", "fit": 1}, "method": "One abrupt interface between two stoichiometric slabs in vacuum, at 0 K, with the film strained to the substrate. Indices are on the axes of each space group's standard setting. Each crystal was relaxed beforehand in r²SCAN+rVV10 in VASP. The learned potential PET-MAD ranked its faces and endings, and with D3 chose the arrangement, and but for magnetic metals and some other magnets set the film's thinning and inner displacements and each slab's far face, which DFT holds as they are. r²SCAN+rVV10 in our DFT code (PAW, 480 eV, dipole correction) relaxed up to 6 Å on each side of the interface, and the same atoms of each slab alone, for up to three pairs of endings. The values are those of the pair with the highest work of separation less the cost of its two cuts, which is the potential's less what the bare slabs gain in DFT. Band edges are those of the unstrained bulk crystals in HSE06, plus any spin–orbit shift from r²SCAN in VASP, lined up by the atoms' potentials in each slab's middle, and followed to the interface along any field there.", "check_against_measurements": {"summary": "The barriers were compared with published measurements on 249 pairs, whatever face was measured and with a pair's two barriers related by its measured gap, and were 0.45 eV off for electrons and 0.53 for holes (root mean square), with the largest misses on wide gaps. Their differences between two substrates under one metal beat predicting none, though for electrons only narrowly without the gaps of over 5 eV, but those between two metals on one substrate didn't: they were 0.44 eV off against 0.38, though 70% of those measured at 0.2 eV or more had the right sign. The works were compared with those of 62 pairs, mostly from liquid drops on ceramics or glass and then raised by 28% (the median by which the solid metals' calculated surface energies exceed their liquids' measured surface tensions), and were 0.76 J/m² too high on average, most of all on nitrides, SiC and diamond, and their differences were worse than predicting none (1.04 against 0.54 J/m²). The dipole is unchecked. Where two metals' barriers were calculated to differ by 0.65 eV or more, the measured difference was typically a third of that, so a ranking of metals is the calculation's, and may not hold in real contacts. The 25 electron barriers that were calculated at 0.6 eV or less, with 1.5 eV or more for holes, were 0.5 eV too low on average. About a fifth of the library was added after this comparison: most of its magnets, ordered alloys and semimetals, every crystal of over 24 atoms, and those with Pr, Nd or a noble gas. Eleven electron barriers with those metals, seven of them Cr's, were then 0.77 eV off, or 0.43 without Cr on BN, which was 2.2 eV too low. Three more were stopped unfinished.", "properties": {"electron barrier": {"bar": "missed, with an error in a change of substrate of 0.63 eV, against a bar of 0.40 and 1.31 for predicting no change", "least_change_taken_as_resolved": "0.65 eV"}, "hole barrier": {"bar": "missed, with an error in a change of substrate of 0.80 eV, against a bar of 0.40 and 1.71 for predicting no change", "least_change_taken_as_resolved": "0.8 eV"}}, "failed": {"a barrier's change between two metals on one substrate": "an error of 0.44 eV, against a bar of 0.40 and 0.38 for predicting no change", "work of separation": "an error in a change of 1.04 J/m², against a bar of 0.45 and 0.54 for predicting no change"}}, "known_limit": "Against measurements of liquid metals on crystals with a gap, this method's works of separation did worse than predicting no change. They are those of ideal, clean faces, and can be many times the measured ones, above all on diamond, SiC and nitrides. Our DFT code often warns that a k-mesh, which is shifted off Γ, lacks the crystal's symmetry. For 107 bulk crystals with that warning, the HSE06 gaps were within 0.1 eV of VASP's. Its effect on the slabs is untested.", "warnings": ["Nothing tests how far the two crystals would react in time, or whether this interface could be grown. Other faces, endings or oxygen contents can give very different values."], "caution": "Some of these results are doubtful; see the notes after them.", "substrate": {"formula": "BaCu2O2", "space_group": "I4_1/amd", "lattice_lengths_A": [5.693, 5.693, 10.027], "face": "(100)", "cells_in_the_ending": 1, "outer_planes_before_relaxing": "Cu, Ba₂Cu₂O₄ at 1.4 Å, Cu₂ at 2.8 Å (the cut goes through a plane of Cu₂, and leaves it partly filled, with Cu)", "on_the_relaxed_bare_face": "each element's outermost atom lies at a depth of 0.0 Å for Cu, 0.3 Å for Ba and 0.3 Å for O", "hse06_gap_eV": 2.58, "r2scan_rvv10_gap_without_spin_orbit_coupling_eV": 1.58, "spin_orbit_coupling_included": true, "bare_ionisation_energy_eV": 4.38, "bare_electron_affinity_eV": 1.79}, "film": {"formula": "Ti3Al", "space_group": "P6_3/mmc", "lattice_lengths_A": [5.74, 5.74, 4.624], "face": "(0001)", "cells_in_the_ending": 1, "outer_planes_before_relaxing": "Ti₃Al, Ti₃Al at 2.3 Å", "on_the_relaxed_bare_face": "each element's outermost atom lies at a depth of 0.0 Å for Al and 0.1 Å for Ti", "note": "The lattice lengths are the unstrained crystal's, and the bare levels the strained film's.", "bare_work_function_eV": 4.35}, "fit": "2 cells of Ti₃Al(0001) on 1 of BaCu₂O₂(100), with [11-20] along [010], in 57.1 Å² and 110 atoms; the film is strained by +0.9% and −0.8% in the plane and +0.1% along its normal", "values": {"electron_barrier_eV": 0.3, "hole_barrier_eV": 2.28, "work_of_separation_J_per_m2": 3.01, "shortest_distance_across_A": 1.9, "interface_dipole_eV": 2.25}, "standard_errors": {}, "definitions": {"electron_barrier_eV": "The substrate's conduction edge less the Fermi level.", "hole_barrier_eV": "The Fermi level less the substrate's valence edge.", "work_of_separation_J_per_m2": "The energy to part the interface into two relaxed slabs, with the film still strained.", "shortest_distance_across_A": "The shortest distance between an atom of the substrate and one of the film.", "interface_dipole_eV": "How far joining raises the film's levels against the substrate's, from where a common vacuum level puts them."}, "search": ["the learned potential PET-MAD, with D3's dispersion, relaxed 32 placings, and has a work of separation of 3.05 J/m² for this one", "BaCu₂O₂ ends, before relaxing and in one cell of its face, in Cu, Ba₂Cu₂O₄ at 1.4 Å, Cu₂ at 2.8 Å (the cut goes through a plane of Cu₂, and leaves it partly filled, with Cu)", "Ti₃Al ends, before relaxing and in one cell of its face, in Ti₃Al, Ti₃Al at 2.3 Å"], "other_endings": [], "bonding": "shortest distance across 1.90 Å (Ti–O, the film's atom first); contacts within 1.17 times their covalent radii and 0.7 Å of both atoms' shortest: Ti–O 12.3 per nm² at 1.90–2.02 Å, Ti–Cu 8.8 per nm² at 2.56–3.29 Å, Al–Cu 3.5 per nm² at 2.56–2.62 Å, Al–Ba 1.8 per nm² at 3.64 Å", "structure": {"cell_A": [[5.693, 0.0, 0.0], [0.0, 10.027, 0.0], [0.0, 0.0, 43.2]], "symbols": "Cu Ba Ba Cu Cu O O O O Cu Cu Ba Ba Cu Cu O O O O Cu Cu Ba Ba Cu Cu O O O O Cu Cu Ba Ba Cu Cu O O O O Cu Cu Ba Ba Cu Cu O O O O Cu Cu Ba Ba Cu Cu O O O O Cu Cu Ba Ba Cu Cu O O O O Cu Ti Ti Ti Al Ti Ti Ti Al Ti Ti Ti Al Ti Ti Ti Al Ti Ti Ti Al Ti Ti Ti Al Ti Ti Ti Al Ti Ti Ti Al Ti Ti Ti Al Ti Ti Ti Al", "substrate_atoms": 70, "positions_from_the_learned_potential_A": [[0.0, 0.52, 6.7], [2.85, 2.36, 7.07], [0.0, 5.03, 7.08], [1.42, 8.66, 7.1], [4.26, 8.65, 7.1], [5.69, 2.37, 7.08], [2.84, 4.83, 7.24], [2.84, 9.77, 7.28], [5.69, 7.54, 7.24], [2.85, 6.01, 8.6], [5.69, 1.6, 8.82], [5.69, 7.49, 9.97], [2.85, 9.96, 9.98], [4.27, 3.7, 9.92], [1.41, 3.7, 9.92], [2.85, 7.3, 9.92], [5.69, 0.15, 10.0], [5.69, 4.87, 9.93], [2.84, 2.54, 9.92], [5.69, 1.25, 11.42], [2.85, 6.27, 11.42], [2.85, 2.51, 12.84], [5.69, 5.01, 12.84], [1.42, 8.77, 12.84], [4.27, 8.77, 12.84], [5.69, 2.4, 12.84], [2.85, 5.12, 12.84], [2.85, 9.92, 12.84], [0.0, 7.62, 12.84], [2.85, 6.27, 14.27], [0.0, 1.25, 14.27], [0.0, 7.52, 15.69], [2.85, 0.0, 15.69], [4.27, 3.76, 15.69], [1.42, 3.76, 15.69], [2.85, 7.42, 15.69], [0.0, 0.1, 15.69], [5.69, 4.91, 15.69], [2.85, 2.61, 15.69], [0.0, 1.25, 17.11], [2.85, 6.27, 17.11], [2.85, 2.51, 18.54], [0.0, 5.01, 18.54], [1.42, 8.77, 18.54], [4.27, 8.77, 18.54], [5.69, 2.4, 18.54], [2.85, 5.12, 18.54], [2.85, 9.92, 18.54], [0.0, 7.62, 18.54], [2.85, 6.27, 19.94], [5.69, 1.37, 20.05], [0.02, 7.58, 21.41], [2.86, 9.97, 21.19], [4.29, 3.65, 21.49], [1.39, 3.65, 21.48], [2.88, 7.42, 21.35], [5.67, 0.24, 21.49], [5.68, 4.84, 21.42], [2.84, 2.54, 21.53], [0.08, 1.37, 22.92], [2.79, 7.15, 23.2], [2.93, 1.88, 24.22], [5.59, 5.28, 24.13], [1.52, 7.92, 25.06], [3.85, 8.33, 24.96], [0.29, 2.41, 24.45], [4.03, 3.06, 26.23], [4.41, 6.17, 26.26], [5.56, 7.98, 24.0], [0.04, 9.8, 25.03], [3.0, 2.19, 36.4], [4.34, 4.54, 36.4], [5.68, 2.19, 36.4], [1.49, 4.65, 36.5], [2.9, 5.49, 34.17], [1.49, 3.03, 34.17], [0.09, 5.49, 34.17], [4.34, 2.99, 34.12], [2.95, 2.15, 31.83], [4.35, 4.61, 31.83], [0.05, 2.15, 31.83], [1.5, 4.65, 31.83], [2.87, 5.47, 29.5], [1.43, 3.04, 29.55], [0.08, 5.56, 29.58], [4.32, 2.99, 29.6], [2.85, 2.09, 27.48], [4.36, 4.6, 27.35], [0.11, 2.11, 26.31], [1.41, 4.59, 27.33], [0.15, 7.2, 36.4], [1.49, 9.55, 36.4], [2.83, 7.2, 36.4], [4.34, 9.67, 36.5], [0.06, 0.48, 34.17], [4.34, 8.05, 34.17], [2.93, 0.48, 34.17], [1.5, 8.0, 34.12], [0.1, 7.16, 31.83], [1.5, 9.62, 31.83], [2.89, 7.17, 31.83], [4.34, 9.67, 31.83], [0.07, 0.53, 29.42], [4.36, 8.08, 29.46], [2.93, 0.42, 29.56], [1.5, 8.02, 29.5], [0.07, 7.17, 27.27], [1.56, 9.67, 27.18], [2.88, 7.09, 27.13], [4.35, 9.75, 27.15]], "relaxed_positions_A": [[0.0, 0.52, 6.7], [2.85, 2.36, 7.07], [0.0, 5.03, 7.08], [1.42, 8.66, 7.1], [4.26, 8.65, 7.1], [5.69, 2.37, 7.08], [2.84, 4.83, 7.24], [2.84, 9.77, 7.28], [5.69, 7.54, 7.24], [2.85, 6.01, 8.6], [5.69, 1.6, 8.82], [5.69, 7.49, 9.97], [2.85, 9.96, 9.98], [4.27, 3.7, 9.92], [1.41, 3.7, 9.92], [2.85, 7.3, 9.92], [5.69, 0.15, 10.0], [5.69, 4.87, 9.93], [2.84, 2.54, 9.92], [5.69, 1.25, 11.42], [2.85, 6.27, 11.42], [2.85, 2.51, 12.84], [5.69, 5.01, 12.84], [1.42, 8.77, 12.84], [4.27, 8.77, 12.84], [5.69, 2.4, 12.84], [2.85, 5.12, 12.84], [2.85, 9.92, 12.84], [0.0, 7.62, 12.84], [2.85, 6.27, 14.27], [0.0, 1.25, 14.27], [0.0, 7.52, 15.69], [2.85, 0.0, 15.69], [4.27, 3.76, 15.69], [1.42, 3.76, 15.69], [2.85, 7.42, 15.69], [0.0, 0.1, 15.69], [5.69, 4.91, 15.69], [2.85, 2.61, 15.69], [0.0, 1.25, 17.11], [2.85, 6.27, 17.11], [2.85, 2.51, 18.54], [0.0, 5.01, 18.54], [1.42, 8.77, 18.54], [4.27, 8.77, 18.54], [5.69, 2.4, 18.54], [2.85, 5.12, 18.54], [2.85, 9.92, 18.54], [0.0, 7.62, 18.54], [2.87, 6.26, 19.95], [5.69, 1.34, 20.02], [0.02, 7.55, 21.44], [2.86, 9.96, 21.26], [4.27, 3.69, 21.4], [1.4, 3.7, 21.42], [2.93, 7.42, 21.33], [5.67, 0.22, 21.46], [5.67, 4.85, 21.38], [2.83, 2.56, 21.39], [0.09, 1.32, 22.91], [2.73, 7.02, 23.17], [2.92, 2.08, 24.15], [5.5, 5.16, 24.12], [1.48, 7.74, 25.05], [3.77, 8.33, 24.96], [0.3, 2.48, 24.32], [4.16, 3.08, 26.19], [4.41, 6.15, 26.28], [5.45, 7.96, 23.96], [0.08, 9.69, 24.95], [3.0, 2.18, 36.38], [4.34, 4.53, 36.38], [5.68, 2.18, 36.38], [1.49, 4.64, 36.48], [2.9, 5.48, 34.16], [1.5, 3.02, 34.15], [0.09, 5.48, 34.15], [4.34, 2.97, 34.1], [2.95, 2.14, 31.81], [4.35, 4.59, 31.81], [0.05, 2.14, 31.81], [1.5, 4.64, 31.81], [2.87, 5.46, 29.52], [1.42, 3.02, 29.51], [0.08, 5.56, 29.57], [4.32, 2.97, 29.6], [2.9, 2.06, 27.39], [4.38, 4.57, 27.35], [0.13, 2.02, 26.18], [1.45, 4.59, 27.32], [0.15, 7.19, 36.38], [1.49, 9.54, 36.38], [2.83, 7.19, 36.38], [4.34, 9.65, 36.48], [0.06, 0.47, 34.16], [4.34, 8.03, 34.15], [2.93, 0.47, 34.15], [1.5, 7.99, 34.1], [0.1, 7.15, 31.81], [1.5, 9.61, 31.81], [2.89, 7.15, 31.81], [4.34, 9.65, 31.81], [0.08, 0.52, 29.38], [4.36, 8.07, 29.45], [2.93, 0.41, 29.52], [1.51, 8.01, 29.46], [0.08, 7.12, 27.24], [1.61, 9.64, 27.07], [2.86, 7.05, 27.08], [4.37, 9.73, 27.09]], "largest_force_eV_per_A": 0.038}, "notes_on_the_results": {"warnings": ["The slab of BaCu₂O₂ carries a field, by which its levels are put 0.16 eV lower at the interface than in its middle. The values are less sure for that.", "BaCu₂O₂'s bare levels, and so the dipole, are those of its partly filled plane, and may be far from a real surface's. So may the line-up, where the crystals hardly bond.", "The joined cell has rearranged, moving an atom of O in BaCu₂O₂ by 4.6 Å, and another search could end elsewhere.", "The crystals have begun to react or mix, and the values include that. These atoms have lost at least half of their shortest bonds to their own crystal, and are bonded to the other: 1 Cu of BaCu₂O₂ (from O to Ti), 1 Cu of BaCu₂O₂ (from O to Al) and 3 O of BaCu₂O₂ (from Cu to Ti).", "Alone, the slab of BaCu₂O₂ has rearranged, moving an atom of Cu by 1.3 Å. Its bare levels are that slab's, and the work is measured against it."]}, "run_times": ["structure search with the learned potential PET-MAD and D3 (110 atoms): 257 s on 16 vCPUs (AMD EPYC).", "r²SCAN+rVV10 potentials and edges of a bulk crystal in our DFT code (10 atoms): 6 s on 16 vCPUs (AMD EPYC).", "HSE06 band edges of a bulk crystal in our DFT code (10 atoms): 7 s on 16 vCPUs (AMD EPYC).", "r²SCAN+rVV10 relaxation of a slab in our DFT code, 3 runs (40 to 110 atoms): 84 to 437 s each on 16 vCPUs (Intel Xeon).", "r²SCAN+rVV10 single point of a slab in our DFT code, 3 runs (40 to 110 atoms): 59 to 271 s each on 16 vCPUs (AMD EPYC, Intel Xeon)."]}